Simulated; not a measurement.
{"series": "Reactions of TiH2CpCl in the gas: exchange at Ti–Cl", "what_changes": "the other molecule", "about": "These values are gathered from the members' own records, and the series may have further members that aren't given here. A pair of members is compared in the methods that have both. The methods disagree on it if two put it in opposite orders, each by more than any stated margin, and it's otherwise too close to tell if one is within that margin. Signs are counted likewise. A percentage is null where the mean size is within the margin. Agreement between methods doesn't show that they're right.", "quantities": [{"quantity": "the reaction's enthalpy at 298 K, in kJ/mol", "methods_and_checks": ["Single points in def2-TZVPD in PySCF, on ωB97X-D3(BJ) structures (or in a few cases ωB97X-V's) that the learned potential OrbMol-v2 proposed, with harmonic thermal terms. Each is one reaction of free molecules in the gas, which was listed by rule, and the pair may react faster in another way. Against measurements on small molecules, ωB97M-V missed three of our five marks. Its reaction enthalpies are off by 7 kJ/mol on average (8%) in 27 cases with no transition metal, which passed, and by 20 (24%) in 14 with one, which missed. Its 16 rates of abstraction are off threefold on average, which passed. Its 12 other rates are off twentyfold, and their changes between like cases by 106%, which missed. The worst are its only two of transition metals: Ti(NMe2)4 with NH3 is ten million times too slow, for no known reason, and Fe(CO)4 with H2, which changes spin, 20,000 times too fast. Its 20 activation energies are off by 7 kJ/mol (42%), which missed. In that order CCSD(T), which lacks that Ti case, is off by 6%, 16%, elevenfold, eightfold and 21%. Four more cases have no calculated rate. Nearly all the rates are of silanes and germanes, and none is of Mo, W, Ru, Rh or Ir, nor of an exchange between centres, a silylation, an addition to an oxo or a transfer of O."], "members": [{"member": "TiH2CpCl + H2 → TiH3Cp + HCl (Cp is cyclopentadienyl, C5H5)", "ωB97M-V": 199.9, "PW6B95-D3(BJ)": 208.7, "PBE0-D3(BJ)": 205.8, "r²SCAN-D4": 217.9}, {"member": "TiH2CpCl + SiH4 → TiH3Cp + SiH3Cl (Cp is cyclopentadienyl, C5H5)", "note": "Its own record has doubts.", "ωB97M-V": 125.4, "PW6B95-D3(BJ)": 132.6, "PBE0-D3(BJ)": 132.6, "r²SCAN-D4": 139.0}], "agreement": {"margin": 4.0, "all methods": {"on_each_member's_sign": {"agree": 2, "disagree": 0}, "on_each_pair's_order": {"agree": 1, "disagree": 0}}, "PW6B95-D3(BJ) against ωB97M-V": {"on_each_member's_sign": {"agree": 2, "disagree": 0}, "on_each_pair's_order": {"agree": 1, "disagree": 0}, "mean_difference": 8.0, "mean_absolute_difference_as_percent_of_the_mean_size": 4.9, "mean_absolute_difference_in_changes_between_members_as_percent_of_their_mean_size": 2.1}, "PBE0-D3(BJ) against ωB97M-V": {"on_each_member's_sign": {"agree": 2, "disagree": 0}, "on_each_pair's_order": {"agree": 1, "disagree": 0}, "mean_difference": 6.55, "mean_absolute_difference_as_percent_of_the_mean_size": 4.0, "mean_absolute_difference_in_changes_between_members_as_percent_of_their_mean_size": 1.7}, "r²SCAN-D4 against ωB97M-V": {"on_each_member's_sign": {"agree": 2, "disagree": 0}, "on_each_pair's_order": {"agree": 1, "disagree": 0}, "mean_difference": 15.8, "mean_absolute_difference_as_percent_of_the_mean_size": 9.7, "mean_absolute_difference_in_changes_between_members_as_percent_of_their_mean_size": 5.9}}}]}